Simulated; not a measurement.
{"title": "Ordered monolayers of R–OH (R = octadecyl) on bare wurtzite ZnO(10-10)", "method": "Plane-wave PAW DFT in VASP 6.6.1, at 0 K with no vibrations. rev-vdW-DF2 relaxed the structures, and r²SCAN+rVV10, optB88-vdW and BEEF-vdW are single points on those. The three vdW-DFs use VASP's recommended PAW datasets at 500 eV, and r²SCAN+rVV10 harder ones at 600 eV. The single points have real-space projectors, a dipole correction and on a metal a finer mesh of k-points than the relaxations. Smearing is Gaussian, of 0.15 eV on a metal and otherwise 0.03, and energies are extrapolated to none. At each density, rigid molecules with extended chains were packed from random starts, the learned potential PET-MAD-S with D3 relaxed and varied the best of those, and DFT relaxed the lowest few. The free molecule is the lowest of up to four conformers, with its chain extended. A second search on the potential began from the lowest arrangements of the heads and their protons that it had found with ethyl tails.", "known_errors": "This kind of calculation missed our marks against measured monolayers, each of which was compared at its measured density, or else at the one with the lowest energy per molecule. For 33 layers the change of work function was off by 0.5 to 0.6 eV (69 to 87%, by the functional), mostly too negative, which is about as poor as guessing one value. Only 8 of those were measured from a clean face, and there rev-vdW-DF2 was off by 0.4 eV (56%). The tilts of 22 were off by 23° (109%), mostly too large. The thicknesses of 13 were off by 18%, and the densities of 18 by 19%, both mostly too small. The energies are unchecked. A second, harder search of 55 random layers found a packing over 0.1 eV lower for 3 of them, by up to 0.3 eV (16%). It moved their changes of work function, which depend strongly on the packing, by about 0.14 eV (12%) on average, and by up to 1.6 eV. Finer k-points moved 16 layers' energies by at most 0.02 eV (0.3% on average). The layer is a perfect crystal with at most three molecules in its cell, on a flat face. So small a cell can space the heads unevenly, which overstates a layer's crowding. A real layer has disordered chains, domains and pinholes, and may rebuild the face, as thiolates do on Cu, Ag and Au by binding adatoms. The search started from the stated form of the head, with acidic protons free to move, so another form may be lower. No barrier to forming the layer, or to its falling apart, was calculated. The energies leave out the entropy that a gas loses on binding, and any solvent, so they don't by themselves say which density forms. ", "face": {"name": "bare wurtzite ZnO(10-10)", "made": "The slab was cut from the bulk crystal, with 4 bilayers, of which the lowest 2 are held. Its back is bare and relaxed. It keeps the lattice constants of r²SCAN+rVV10, and was relaxed again in each layer's own cell."}, "molecule": {"formula": "C₁₈H₃₈O", "smiles": "OCCCCCCCCCCCCCCCCCC", "R": "octadecyl"}, "equation": "R–OH → RO* + H*", "notation": "* marks what is on the face, and a negative energy is downhill from the clean face and the gas. The H* is on one of the face's anions. A tilt is from the face's normal, and the thickness runs from the clean face's highest atom to each molecule's highest, both other than H, and is averaged over the cell's molecules. The change of work function is that of the vacuum level over the face, against that under the slab. It leaves out band bending.", "layers": [{"molecules_per_nm²": 4.47, "area_per_molecule_Å²": 22.3, "molecules_in_the_cell": 3, "k_points": "2×3", "energy_of_the_equation_per_molecule_eV": {"rev-vdW-DF2": -2.84, "r²SCAN+rVV10": -3.0, "optB88-vdW": -3.54, "BEEF-vdW": -2.2}, "energy_per_area_in_rev-vdW-DF2_eV_per_nm²": -12.7, "change_of_work_function_eV": {"rev-vdW-DF2": -0.98, "r²SCAN+rVV10": -0.93, "optB88-vdW": -0.98, "BEEF-vdW": -0.89}, "tilt_of_each_tail_degrees": [40, 41, 41], "thickness_Å": 18.8, "gauche_bonds_within_the_cell's_tails": 0, "each_molecule's_bonds_to_the_face_Å": ["O–Zn 1.93", "O–Zn 2.03", "O–Zn 1.94"], "packings_relaxed_with_the_potential": 473, "DFT's_other_packings_above_it_eV_per_molecule": [0.08, 0.12], "notes_on_the_results": {"doubts": ["Protons moved as it relaxed. In each cell the molecules have given 2 to the face, where by the equation they give 3. The values are of the relaxed structure."]}}, {"molecules_per_nm²": 3.98, "area_per_molecule_Å²": 25.1, "molecules_in_the_cell": 2, "k_points": "2×3", "energy_of_the_equation_per_molecule_eV": {"rev-vdW-DF2": -2.82, "r²SCAN+rVV10": -2.95, "optB88-vdW": -3.51, "BEEF-vdW": -2.25}, "energy_per_area_in_rev-vdW-DF2_eV_per_nm²": -11.2, "change_of_work_function_eV": {"rev-vdW-DF2": -0.91, "r²SCAN+rVV10": -0.86, "optB88-vdW": -0.91, "BEEF-vdW": -0.84}, "tilt_of_each_tail_degrees": [47, 47], "thickness_Å": 17.1, "gauche_bonds_within_the_cell's_tails": 0, "each_molecule's_bonds_to_the_face_Å": ["O–Zn 2.02", "O–Zn 1.94"], "packings_relaxed_with_the_potential": 467, "DFT's_other_packings_above_it_eV_per_molecule": [0.04, 0.04, 0.13], "notes_on_the_results": {"doubts": ["Protons moved as it relaxed. In each cell the molecules have given 1 to the face, where by the equation they give 2. The values are of the relaxed structure."]}}, {"molecules_per_nm²": 2.98, "area_per_molecule_Å²": 33.5, "molecules_in_the_cell": 1, "k_points": "3×3", "energy_of_the_equation_per_molecule_eV": {"rev-vdW-DF2": -2.79, "r²SCAN+rVV10": -2.94, "optB88-vdW": -3.46, "BEEF-vdW": -2.2}, "energy_per_area_in_rev-vdW-DF2_eV_per_nm²": -8.3, "change_of_work_function_eV": {"rev-vdW-DF2": -0.77, "r²SCAN+rVV10": -0.72, "optB88-vdW": -0.77, "BEEF-vdW": -0.67}, "tilt_of_each_tail_degrees": [59], "thickness_Å": 13.1, "gauche_bonds_within_the_cell's_tails": 0, "each_molecule's_bonds_to_the_face_Å": ["O–Zn 1.94"], "packings_relaxed_with_the_potential": 234, "DFT's_other_packings_above_it_eV_per_molecule": [0.04, 0.04]}], "between_the_densities": {"molecules_per_nm²_with_the_lowest_energy_per_molecule": {"rev-vdW-DF2": 4.47, "r²SCAN+rVV10": 4.47, "optB88-vdW": 4.47, "BEEF-vdW": 3.98}, "one_density_is_within_0.05_eV_of_the_lowest_in_every_method": true, "energy_of_each_added_molecule_eV": {"from 2.98 to 3.98 per nm²": {"rev-vdW-DF2": -2.9, "r²SCAN+rVV10": -3.0, "optB88-vdW": -3.7, "BEEF-vdW": -2.4}, "from 3.98 to 4.47 per nm²": {"rev-vdW-DF2": -3.0, "r²SCAN+rVV10": -3.3, "optB88-vdW": -3.8, "BEEF-vdW": -1.8}}, "note": "An added molecule's energy is a small difference between two layers, which magnifies their errors several times."}, "structure_of_one_layer": {"molecules_per_nm²": 4.47, "cell_Å": [[12.903, 0.0, 0.0], [0.0, 5.196, 0.0], [0.0, 0.0, 54.0]], "atoms_Å": ["Zn 1.61 0.16 1.34 held", "O 1.61 1.97 1.00 held", "Zn 12.90 2.58 1.82 held", "O 12.90 4.54 1.96 held", "Zn -0.00 5.18 3.88 held", "O 0.00 1.94 3.77 held", "Zn 1.62 2.56 4.68 held", "O 1.61 4.53 4.76 held", "Zn 1.61 5.15 6.66", "O 1.61 1.94 6.61", "Zn 0.01 2.53 7.62", "O -0.00 4.53 7.63", "Zn 0.02 5.14 9.51", "O 12.89 1.94 9.52", "Zn 1.62 2.58 10.48", "O 1.60 4.51 10.50", "Zn 4.83 0.16 1.34 held", "O 4.84 1.97 1.00 held", "Zn 3.22 2.58 1.82 held", "O 3.22 4.54 1.96 held", "Zn 3.22 5.18 3.88 held", "O 3.23 1.94 3.77 held", "Zn 4.84 2.56 4.68 held", "O 4.84 4.53 4.76 held", "Zn 4.82 5.15 6.65", "O 4.81 1.94 6.58", "Zn 3.22 2.53 7.61", "O 3.22 4.52 7.62", "Zn 3.17 5.13 9.50", "O 3.24 1.93 9.51", "Zn 4.87 2.49 10.54", "O 4.83 4.46 10.44", "Zn 8.06 0.16 1.34 held", "O 8.06 1.97 1.00 held", "Zn 6.45 2.58 1.82 held", "O 6.45 4.54 1.96 held", "Zn 6.45 5.18 3.88 held", "O 6.45 1.94 3.77 held", "Zn 8.07 2.56 4.68 held", "O 8.06 4.53 4.76 held", "Zn 8.07 5.15 6.66", "O 8.08 1.94 6.59", "Zn 6.43 2.53 7.52", "O 6.44 4.52 7.58", "Zn 6.50 5.12 9.48", "O 6.45 1.91 9.42", "Zn 8.10 2.66 10.08", "O 8.06 4.50 10.44", "Zn 11.28 0.16 1.34 held", "O 11.29 1.97 1.00 held", "Zn 9.68 2.58 1.82 held", "O 9.67 4.54 1.96 held", "Zn 9.68 5.18 3.88 held", "O 9.68 1.94 3.77 held", "Zn 11.29 2.56 4.68 held", "O 11.29 4.53 4.76 held", "Zn 11.30 5.15 6.66", "O 11.33 1.94 6.58", "Zn 9.72 2.54 7.53", "O 9.69 4.53 7.60", "Zn 9.63 5.14 9.51", "O 9.74 1.91 9.43", "Zn 11.29 2.49 10.62", "O 11.29 4.48 10.49", "O 10.88 1.23 12.02", "C 11.35 1.24 13.36", "C 11.62 2.63 13.92", "C 12.19 2.57 15.34", "C 12.55 3.93 15.94", "C 13.23 3.82 17.30", "C 13.62 5.18 17.90", "C 14.35 5.06 19.24", "C 14.74 6.41 19.84", "C 15.47 6.30 21.18", "C 15.85 7.65 21.79", "C 16.56 7.53 23.14", "C 16.94 8.88 23.74", "C 17.65 8.76 25.09", "C 18.03 10.10 25.70", "C 18.72 9.98 27.06", "C 19.10 11.33 27.68", "C 19.75 11.20 29.06", "C 20.12 12.56 29.67", "H 12.28 0.64 13.44", "H 10.58 0.73 14.00", "H 12.34 3.15 13.25", "H 10.69 3.23 13.90", "H 13.10 1.93 15.34", "H 11.47 2.05 16.01", "H 13.22 4.47 15.24", "H 11.64 4.55 16.03", "H 14.14 3.19 17.21", "H 12.57 3.29 18.01", "H 14.27 5.72 17.18", "H 12.72 5.80 18.03", "H 13.72 4.51 19.96", "H 15.26 4.44 19.11", "H 13.83 7.03 19.97", "H 15.38 6.96 19.13", "H 16.38 5.68 21.06", "H 14.83 5.74 21.90", "H 16.49 8.20 21.08", "H 14.94 8.26 21.91", "H 17.47 6.91 23.02", "H 15.92 6.98 23.85", "H 17.59 9.43 23.03", "H 16.03 9.50 23.86", "H 17.00 8.20 25.80", "H 18.56 8.14 24.97", "H 17.13 10.73 25.81", "H 18.69 10.65 25.00", "H 18.06 9.43 27.76", "H 19.63 9.35 26.96", "H 19.79 11.86 27.00", "H 18.20 11.96 27.75", "H 19.05 10.67 29.74", "H 20.65 10.57 28.99", "H 20.82 13.10 29.01", "H 20.60 12.45 30.65", "H 19.22 13.19 29.79", "O 1.45 1.29 12.04", "C 2.20 1.24 13.27", "C 2.57 2.63 13.74", "C 3.31 2.56 15.08", "C 3.71 3.92 15.64", "C 4.49 3.82 16.95", "C 4.88 5.17 17.54", "C 5.61 5.06 18.87", "C 5.99 6.41 19.48", "C 6.69 6.29 20.83", "C 7.07 7.64 21.43", "C 7.76 7.52 22.79", "C 8.15 8.87 23.39", "C 8.84 8.76 24.75", "C 9.22 10.10 25.36", "C 9.90 9.98 26.72", "C 10.29 11.32 27.34", "C 10.97 11.19 28.70", "C 11.36 12.54 29.30", "H 3.11 0.64 13.12", "H 1.56 0.74 14.03", "H 3.22 3.11 12.98", "H 1.67 3.25 13.84", "H 4.21 1.93 14.97", "H 2.68 2.04 15.82", "H 4.33 4.46 14.89", "H 2.81 4.54 15.79", "H 5.40 3.20 16.79", "H 3.87 3.26 17.69", "H 5.52 5.72 16.81", "H 3.97 5.79 17.67", "H 4.97 4.50 19.59", "H 6.52 4.44 18.75", "H 5.08 7.03 19.59", "H 6.64 6.96 18.77", "H 7.60 5.67 20.72", "H 6.03 5.74 21.53", "H 7.73 8.19 20.73", "H 6.16 8.26 21.54", "H 8.67 6.90 22.69", "H 7.10 6.98 23.49", "H 8.81 9.42 22.69", "H 7.24 9.50 23.49", "H 8.17 8.21 25.45", "H 9.74 8.13 24.65", "H 8.32 10.74 25.45", "H 9.89 10.64 24.66", "H 9.23 9.44 27.41", "H 10.81 9.35 26.62", "H 10.97 11.86 26.64", "H 9.39 11.96 27.43", "H 10.29 10.66 29.39", "H 11.86 10.55 28.60", "H 12.04 13.09 28.63", "H 11.87 12.42 30.27", "H 10.47 13.18 29.47", "O 5.03 1.21 11.99", "C 6.14 1.19 12.89", "C 6.57 2.58 13.34", "C 7.52 2.52 14.54", "C 7.88 3.89 15.12", "C 8.63 3.79 16.44", "C 8.96 5.15 17.06", "C 9.66 5.04 18.42", "C 10.01 6.39 19.04", "C 10.72 6.27 20.39", "C 11.10 7.62 21.00", "C 11.81 7.50 22.34", "C 12.18 8.85 22.95", "C 12.89 8.73 24.30", "C 13.27 10.07 24.92", "C 13.98 9.95 26.26", "C 14.36 11.29 26.88", "C 15.06 11.16 28.24", "C 15.45 12.51 28.84", "H 7.00 0.66 12.44", "H 5.84 0.61 13.79", "H 7.05 3.14 12.51", "H 5.66 3.16 13.62", "H 8.44 1.97 14.26", "H 7.04 1.92 15.34", "H 8.48 4.46 14.38", "H 6.96 4.48 15.27", "H 9.56 3.21 16.31", "H 8.01 3.21 17.16", "H 9.60 5.73 16.37", "H 8.03 5.74 17.18", "H 9.01 4.47 19.12", "H 10.58 4.43 18.31", "H 9.10 7.00 19.15", "H 10.66 6.95 18.33", "H 11.63 5.65 20.27", "H 10.07 5.72 21.09", "H 11.74 8.17 20.29", "H 10.18 8.24 21.11", "H 12.72 6.88 22.23", "H 11.16 6.95 23.05", "H 12.83 9.40 22.25", "H 11.27 9.47 23.07", "H 12.24 8.17 25.01", "H 13.80 8.11 24.18", "H 12.36 10.69 25.03", "H 13.92 10.63 24.21", "H 13.33 9.39 26.97", "H 14.89 9.33 26.14", "H 15.01 11.85 26.18", "H 13.45 11.91 27.00", "H 14.41 10.62 28.94", "H 15.97 10.54 28.12", "H 16.10 13.08 28.15", "H 15.99 12.39 29.79", "H 14.56 13.13 29.03", "H 11.16 5.16 11.30", "H 1.52 5.56 11.53", "H 4.90 5.15 11.25"]}, "run_times": ["rev-vdW-DF2 relaxation of a molecule in VASP, with the learned potential PET-MAD-S choosing the steps, 2 runs (57 atoms): 377 to 434 s each on 32 vCPUs (AMD EPYC).", "single points of a molecule in VASP, in rev-vdW-DF2, optB88-vdW, BEEF-vdW (57 atoms): 462 s on 32 vCPUs (AMD EPYC).", "single points of a molecule in VASP, in r²SCAN+rVV10 (57 atoms): 810 s on 32 vCPUs (AMD EPYC).", "search over packings with the learned potential PET-MAD-S and D3, 12 runs (66 to 235 atoms): 359 to 2,492 s each on 32 vCPUs (AMD EPYC, Intel Xeon).", "rev-vdW-DF2 relaxation in VASP, with the learned potential PET-MAD-S choosing the steps, 13 runs (64 to 235 atoms): 567 to 3,724 s each on 32 vCPUs (AMD EPYC, Intel Xeon).", "single points in VASP, in rev-vdW-DF2, optB88-vdW, BEEF-vdW, 4 runs (64 to 235 atoms): 617 to 2,134 s each on 32 vCPUs (AMD EPYC).", "single points in VASP, in r²SCAN+rVV10, 6 runs (32 to 235 atoms): 680 to 3,500 s each on 32 vCPUs (AMD EPYC, Intel Xeon).", "single points in VASP, in rev-vdW-DF2, with spin, 3 runs (89 to 235 atoms): 523 to 2,115 s each on 32 vCPUs (AMD EPYC).", "rev-vdW-DF2 relaxation in VASP, with the learned potential PET-MAD-S choosing the steps, 5 runs (32 to 48 atoms): 457 to 904 s each on 16 vCPUs (AMD EPYC).", "single points in VASP, in rev-vdW-DF2, optB88-vdW, BEEF-vdW, 2 runs (32 to 48 atoms): 965 to 1,411 s each on 16 vCPUs (AMD EPYC).", "search over packings with the learned potential PET-MAD-S and D3, 6 runs (41 to 89 atoms): 109 to 539 s each on 16 vCPUs (AMD EPYC, Intel Xeon)."]}